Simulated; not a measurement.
{"reaction": "MoCl4 + Ga(CH3)3 → Mo(CH3)Cl3 + Ga(CH3)2Cl", "what": "Exchange of ligands in the gas: Cl on Mo changes places with CH3 on the Ga of Ga(CH3)3.", "about": "One reaction of two uncharged molecules in the gas. The first is a precursor for atomic layer or chemical vapour deposition, a fragment of one or the product of its earlier exchanges, and the other a co-reactant, etchant, by-product or radical that it may meet. Such reactions run where doses overlap, and are only analogues of those on a surface. The reaction was listed by rule, so the same pair may react faster in another way, and its molecules may never have been made. Each is taken as a monomer, though some, such as BH3 and many of Al's, dimerise. Formulas show which atoms are joined, and no multiple bonds.", "method": {"program": "PySCF 2.15.1, in Gaussian basis sets with density fitting. Elements beyond Kr have scalar-relativistic core potentials, and lighter ones no relativity.", "search": "The learned potential OrbMol-v2 searched each molecule's shapes, conformers and spins. It sought the path from random guesses with the bonds half made, and by drawing the free molecules together, and followed each saddle down on both sides. Isomers of one complex are taken to interconvert freely.", "structures": "The lowest few forms of each molecule and the lowest path's saddles were relaxed in ωB97X-D3(BJ), in def2-TZVP with def2-SVP on C and H. So were that path's intermediates, and the reactants' complex and the deepest one where the potential binds them by over 34 kJ/mol, in one whole spin. That functional also gave the harmonic vibrations (by finite differences), the dipoles, the Mayer bond orders and the Hirshfeld charges, whose free atoms are spherical, spin-restricted Hartree–Fock ones. A structure that is marked as repeated is ωB97X-V's instead, as are its vibrations.", "energies": "Single points on those structures in def2-TZVPD, with no counterpoise correction. ωB97M-V is the main method, and each molecule has the spin that is lowest in it. Open shells are unrestricted, and so is a singlet saddle, pair's complex or molecule with a partly filled d shell, where ωB97X-D3(BJ) finds that lower. Those states were tested for stability only in that functional, from which the others start. The d⁰ molecules of Cr, Ru and Os were tested too, unless a doubt says otherwise, but are taken as open shells only where all four functionals prefer that by 8 kJ/mol or more, since exact exchange favours it. Other singlet molecules are restricted and untested. r²SCAN has no exact exchange, and usually puts barriers too low. Spin–orbit coupling is left out, but for the levels of free O, OH and halogen atoms, which are from separate first-order PBE0 runs in our DFT code.", "CCSD(T)": "On restricted Hartree–Fock orbitals with a frozen core, in def2-TZVPP, plus MP2's change on going to def2-QZVPP. It isn't extrapolated to a complete basis. Transition metals' outer s and p shells, and the d shells of Ga to Br and In to I, are correlated in these valence bases with no counterpoise correction, which overbinds their saddles and complexes (by up to 26 kJ/mol, or 39%, in a few tests in MP2).", "thermal_terms": "Ideal gases at 1 bar, of rigid rotors with unscaled harmonic vibrations, each in one conformer. The entropy of modes under about 100 cm⁻¹ is damped by Grimme's formula. All the methods share these terms."}, "known_errors": ["Against measurements on small molecules, ωB97M-V missed three of our five marks. Its reaction enthalpies are off by 7 kJ/mol on average (8%) in 27 cases with no transition metal, which passed, and by 20 (24%) in 14 with one, which missed. Its 16 rates of abstraction are off threefold on average, which passed. Its 12 other rates are off twentyfold, and their changes between like cases by 106%, which missed. The worst are its only two of transition metals: Ti(NMe2)4 with NH3 is ten million times too slow, for no known reason, and Fe(CO)4 with H2, which changes spin, 20,000 times too fast. Its 20 activation energies are off by 7 kJ/mol (42%), which missed. In that order CCSD(T), which lacks that Ti case, is off by 6%, 16%, elevenfold, eightfold and 21%. Four more cases have no calculated rate. Nearly all the rates are of silanes and germanes, and none is of Mo, W, Ru, Rh or Ir, nor of an exchange between centres, a silylation, an addition to an oxo or a transfer of O.", "In 47 random cases with a rate, most of them small, a separate search from other random starts gave one over ten times higher in 1 (2%), by 300,000 times, and over ten times lower in 2.", "DFT refines only the potential's lowest saddle for a stage, unless that fails. "], "molecules": {"MoCl4": {"spin": "triplet", "other_spins_over_it_kJ_mol": {"singlet, as one determinant that mixes spins (⟨S²⟩ is 1.00 in ωB97M-V), so the pure spin's gap can be twice this": {"ωB97M-V": 33.9, "PW6B95-D3(BJ)": 32.3, "PBE0-D3(BJ)": 35.2, "r²SCAN-D4": 42.2}}, "reacting_bonds": ["Mo–Cl 2.22 Å, order 1.12"], "charges_e": ["Mo +0.61"], "dipole_D": 0.01, "symmetry_number": 12}, "Ga(CH3)3": {"spin": "singlet", "reacting_bonds": ["Ga–C 1.97 Å, order 1.03"], "charges_e": ["Ga +0.52"], "dipole_D": 0.0, "symmetry_number": 6}, "Mo(CH3)Cl3": {"spin": "triplet", "other_spins_over_it_kJ_mol": {"singlet, as one determinant that mixes spins (⟨S²⟩ is 1.00 in ωB97M-V), so the pure spin's gap can be twice this": {"ωB97M-V": 37.3, "PW6B95-D3(BJ)": 35.1, "PBE0-D3(BJ)": 38.1, "r²SCAN-D4": 45.0}}, "reacting_bonds": ["Mo–C 2.06 Å, order 1.14"], "charges_e": ["Mo +0.62"], "dipole_D": 1.55, "symmetry_number": 3}, "Ga(CH3)2Cl": {"spin": "singlet", "reacting_bonds": ["Ga–Cl 2.17 Å, order 1.04"], "charges_e": ["Ga +0.53"], "dipole_D": 2.94, "symmetry_number": 2}}, "reaction_enthalpy_at_298_K_kJ_mol": {"ωB97M-V": -43.3, "PW6B95-D3(BJ)": -38.5, "PBE0-D3(BJ)": -40.6, "r²SCAN-D4": -38.2, "CCSD(T)": -39.1, "range": "5.1 kJ/mol, 13% of their mean size", "signs": "agree"}, "of_which_zero_point_kJ_mol": 1.2, "reaction_entropy_at_298_K_J_mol_K": 12.5, "ωB97M-V_reaction_free_energy_at_1_bar_kJ_mol": {"100 °C": -48.4, "200 °C": -50.4, "300 °C": -52.4, "400 °C": -54.6}, "paths": [{"whole_spin": "triplet", "tries": 128, "path": "The lowest found, which DFT didn't confirm whole, so it has no rate. A lower one may exist.", "stages": [{"no_saddle_in_DFT": "The potential has one between the reactants' complex and an intermediate with both the old and the new bonds. DFT converged one from it, but its descents didn't reach those minima.", "electronic_energy_of_the_potentials_saddle_over_the_free_reactants_kJ_mol": {"ωB97M-V": -27.8, "PW6B95-D3(BJ)": -29.8, "PBE0-D3(BJ)": -25.7, "r²SCAN-D4": -26.9, "range": "4.1 kJ/mol, 15% of their mean size", "signs": "agree"}}, {"repeated": "So it was repeated in ωB97X-V, which gave any structure and vibrations here.", "no_saddle_in_DFT": "The potential has one between an intermediate with both the old and the new bonds and the products' complex. DFT converged one from it, but its descents didn't reach those minima.", "electronic_energy_of_the_potentials_saddle_over_the_free_reactants_kJ_mol": {"ωB97M-V": -42.8, "PW6B95-D3(BJ)": -48.6, "PBE0-D3(BJ)": -42.7, "r²SCAN-D4": -39.8, "range": "8.8 kJ/mol, 20% of their mean size", "signs": "agree"}}], "lowest_complexes_found": [{"what": "the products' complex", "enthalpy_over_the_free_reactants_at_298_K_kJ_mol": {"ωB97M-V": -122.8, "PW6B95-D3(BJ)": -115.0, "PBE0-D3(BJ)": -117.8, "r²SCAN-D4": -112.1, "range": "10.7 kJ/mol, 9% of their mean size", "signs": "agree"}, "entropy_at_298_K_J_mol_K": -163.8, "parting": ["Mo–Cl 2.53 Å, order 0.57", "Ga–C 4.16 Å, order 0.00"], "forming": ["Mo–C 2.06 Å, order 1.17", "Ga–Cl 2.31 Å, order 0.58"], "other_bonds_between_the_two": ["Cl–Ga 2.44 Å, order 0.39"], "charge_on_the_first_reactants_atoms_e": -0.11, "spin_on_them": 1.96}, {"what": "an intermediate with both the old and the new bonds", "enthalpy_over_the_free_reactants_at_298_K_kJ_mol": {"ωB97M-V": -40.0, "PW6B95-D3(BJ)": -45.6, "PBE0-D3(BJ)": -41.4, "r²SCAN-D4": -37.7, "range": "7.9 kJ/mol, 19% of their mean size", "signs": "agree"}, "entropy_at_298_K_J_mol_K": -185.6, "parting": ["Mo–Cl 2.55 Å, order 0.55", "Ga–C 2.22 Å, order 0.37"], "forming": ["Mo–C 2.23 Å, order 0.79", "Ga–Cl 2.28 Å, order 0.63"], "other_bonds_between_the_two": ["Mo–Ga 2.71 Å, order 0.20", "Mo–C 2.80 Å, order 0.24"], "charge_on_the_first_reactants_atoms_e": -0.19, "spin_on_them": 1.95}]}], "run_times": ["search over shapes, conformers and spins, with the learned potential OrbMol-v2, 4 runs (5 to 13 atoms): 18 to 24 s each on 4 vCPUs (AMD EPYC, Intel Xeon).", "ωB97X-D3(BJ) relaxations and vibrations, and single points in four functionals, in PySCF, 2 runs (5 to 8 atoms): 1,090 to 1,360 s each on 16 vCPUs (AMD EPYC).", "ωB97X-D3(BJ) relaxations and vibrations, and single points in four functionals, in PySCF, 2 runs (10 to 13 atoms): 248 to 341 s each on 4 vCPUs (Intel Xeon).", "search for a reaction's path, with the learned potential OrbMol-v2, 2 runs (18 atoms): 304 to 363 s each on 16 vCPUs (Intel Xeon).", "ωB97X-D3(BJ) saddle search and vibrations, and single points in four functionals, in PySCF, 2 runs (18 atoms): 22,037 to 23,074 s each on 16 vCPUs (AMD EPYC).", "ωB97X-V saddle search and vibrations, and single points in four functionals, in PySCF (18 atoms): 26,906 s on 32 vCPUs (AMD EPYC).", "ωB97X-D3(BJ) relaxation of a complex, its vibrations, and single points in four functionals, in PySCF, 3 runs (18 atoms): 3,624 to 7,550 s each on 16 vCPUs (AMD EPYC).", "CCSD(T) in a triple-zeta basis, and MP2 in that and a quadruple-zeta one, in PySCF, 2 runs (5 to 8 atoms): 1,144 to 2,639 s each on 16 vCPUs (AMD EPYC, Intel Xeon).", "CCSD(T) in a triple-zeta basis, and MP2 in that and a quadruple-zeta one, in PySCF, 2 runs (10 to 13 atoms): 296 to 567 s each on 8 vCPUs (AMD EPYC, Intel Xeon)."]}